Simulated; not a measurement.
{"title": "Sn (adatom) + Si (top layer) → Sn (top layer) + Si (adatom), on Si(001)-2×1, strained by −3.0% in its plane", "sort": "incorporation of an adatom", "process": "epitaxy on Si from the vapour, or its doping, pretreatment or contamination", "equation": "Sn (adatom) + Si (top layer) → Sn (top layer) + Si (adatom)", "surface": "Si(001)-2×1, strained by −3.0% in its plane: rows of dimers, eight to a cell. It is clean.", "series": [{"series": "incorporation of an adatom, as the dopant changes (crystal: Si; face: (001)-2×1; cover: none; strain: strained by −3.0% in its plane)", "what_changes": "the dopant", "here": "Sn"}, {"series": "incorporation of an adatom, as the strain changes (dopant: Sn; crystal: Si; face: (001)-2×1; cover: none)", "what_changes": "the strain", "here": "strained by −3.0% in its plane"}], "method": {"slab": "The slab has 7 atomic layers, and was built, before its strain, at the bulk's r²SCAN+rVV10 lattice constants. Its lowest two layers are held, as is the underside's ending of H. The top's reconstruction and cover were chosen, and weren't tested against others. For this record DFT relaxed all but the 64 held atoms of the slab's 145 (SnSi₁₁₂H₃₂), in a periodic cell of 14.91 by 14.91 Å at 90° (2.22 nm²) that is 25 Å high.", "dft": "Plane-wave PAW DFT in our DFT code, with a cutoff of 510 eV (around which the plane waves fade out), the single k-point (0.25, 0.25), Gaussian smearing of 0.02 eV and a dipole correction. Structures were converged on r²SCAN+rVV10's own forces, to 0.03 eV/Å unless a doubt says otherwise, by our optimiser, in which a learned potential only chooses the next point. Each energy is then a single point with a search for lower electronic states, magnetic ones included. The values in HSE06-D3(BJ), rev-vdW-DF2 and RPBE are such single points on r²SCAN+rVV10's structures, and not those methods' own minima or saddles. RPBE has no dispersion term, so can put a state that dispersion binds, as it does a large adsorbed molecule, far too high.", "search": "Where a state's sites or forms were searched, that was done with the potential PET-MAD (PET-MAD-S 1.6, learned from r²SCAN without spin), with D3(BJ) added. DFT relaxed the lowest few, and its lowest is given, passing over any that were seen to have split or swapped atoms. A lower form may exist."}, "known_errors": ["This sort of energy hasn't been checked against measurements.", "On our structures, mostly of non-metals, VASP's single points repeated 133 of r²SCAN+rVV10's barriers to 0.008 eV on average (1% of their mean size), and 159 reaction energies to 0.012 eV (1%). A finer k-mesh moved such values by under 0.01 eV on average (under 1%), and by 0.17 eV at most.", "Energies are electronic ones, extrapolated to no smearing, with no zero-point, thermal or entropy terms and no spin–orbit coupling. They hold for this slab and coverage, and the slab's size wasn't varied for this case."], "values": [{"quantity": "incorporation energy", "definition": "The change in energy as an adatom of Sn and one Si atom of the top layer swap roles, which is negative where that is favoured. Each adatom is in the lowest place that was found near the site, other than those in which it enters the lattice, which can be lower. No path between the two was calculated.", "eV": {"r²SCAN+rVV10": 0.25, "HSE06-D3(BJ)": 0.3, "rev-vdW-DF2": 0.28, "RPBE": 0.31}, "agreement": "The slab's 3 methods with dispersion agree on the sign, and span 0.05 eV, or 20% of r²SCAN+rVV10's value. RPBE, without dispersion, has the same sign as r²SCAN+rVV10."}], "notes": ["HSE06-D3(BJ)'s values are less sure, since the program warned of the state “Sn as an adatom” and the state “Sn in the top layer, and the Si atom that it displaced as an adatom nearby” (dispersion reference change)."], "states": {"about": "All of these are r²SCAN+rVV10's, unless a key names another method. An atom's number is its place in the cell, and a bonded neighbour is any atom within about 1.3 times the sum of the covalent radii, which at a saddle can be a mere contact. Bader's charges are left out where their basins were doubtful, and on a slab with covalent bonds between like atoms, where their signs can mislead. Löwdin's are on another scale, and are too positive by the electrons that their orbitals miss, as their mean shows. A slab's gap and edges are those of the whole thin slab at its k-points, surface states and underside included, so they aren't the material's own. Those points omit Γ, so they can overstate even the slab's gap, and serve only to compare states. The dipole is the whole cell's, and is positive where its positive end is on top.", "each": [{"state": "Sn as an adatom", "formula": "SnSi₁₁₂H₃₂", "forms_relaxed_by_dft": 6, "bonded_neighbours_Å": {"Sn145": "Si8 2.64, Si12 2.71, Si24 2.81", "Si11": "Si23 2.28, Si27 2.29, Si12 2.34"}, "loewdin_charges_e": {"Sn145": 0.26, "Si11": 0.26, "mean of all atoms": 0.04}, "gap_eV": {"r²SCAN+rVV10": 0.71, "HSE06-D3(BJ)": 1.07}, "band_edges_from_the_vacuum_eV": {"r²SCAN+rVV10": {"highest_filled": -5.17, "lowest_empty": -4.47}, "HSE06-D3(BJ)": {"highest_filled": -5.32, "lowest_empty": -4.25}}, "dipole_e_Å": -0.11, "positions_Å": "Si8 10.38 3.81 15.22; Si11 8.30 7.41 14.68; Si12 10.56 7.38 15.30; Si23 7.48 5.41 13.96; Si24 11.08 5.60 13.78; Si27 7.53 9.45 13.99; Sn145 12.09 5.43 16.40"}, {"state": "Sn in the top layer, and the Si atom that it displaced as an adatom nearby", "formula": "SnSi₁₁₂H₃₂", "forms_relaxed_by_dft": 8, "bonded_neighbours_Å": {"Si145": "Si12 2.35, Si16 2.38, Si28 2.42", "Sn11": "Si27 2.64, Si23 2.65, Si12 2.70"}, "loewdin_charges_e": {"Si145": 0.04, "Sn11": 0.03, "mean of all atoms": 0.04}, "gap_eV": {"r²SCAN+rVV10": 0.65, "HSE06-D3(BJ)": 1.03}, "band_edges_from_the_vacuum_eV": {"r²SCAN+rVV10": {"highest_filled": -5.19, "lowest_empty": -4.54}, "HSE06-D3(BJ)": {"highest_filled": -5.35, "lowest_empty": -4.32}}, "dipole_e_Å": -0.18, "positions_Å": "Sn11 7.85 7.47 15.91; Si12 10.48 7.61 15.27; Si16 10.54 11.07 15.28; Si23 7.52 5.68 13.98; Si27 7.43 9.18 13.93; Si28 11.14 9.34 13.73; Si145 11.94 9.29 16.01"}]}, "run_times": ["relaxations with the learned potential PET-MAD and D3(BJ), 2 runs (145 atoms): 161 to 586 s each on 8 vCPUs (AMD EPYC, Intel Xeon).", "r²SCAN+rVV10 relaxation in our DFT code, with the learned potential PET-MAD choosing the steps, 14 runs (145 atoms): 75 to 232 s each on 16 vCPUs (AMD EPYC, Intel Xeon).", "r²SCAN+rVV10 single point in our DFT code, with a search for lower electronic states, 14 runs (145 atoms): 151 to 450 s each on 16 vCPUs (AMD EPYC, Intel Xeon, Intel Xeon 6975P-C).", "rev-vdW-DF2 single point in our DFT code, with a search for lower electronic states, 2 runs (145 atoms): 62 to 97 s each on 16 vCPUs (AMD EPYC).", "RPBE single point in our DFT code, with a search for lower electronic states, 2 runs (145 atoms): 70 to 73 s each on 16 vCPUs (AMD EPYC, Intel Xeon).", "HSE06-D3(BJ) single point in our DFT code, with a search for lower electronic states (145 atoms): 528 s on 16 vCPUs (AMD EPYC).", "HSE06-D3(BJ) single point in our DFT code, with a search for lower electronic states (145 atoms): 23 s on one H100."]}